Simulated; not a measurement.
{"subject": "Segregation of As to the Σ3 (110) twist boundary of Mo (bcc)", "series": ["Guests at the Σ3 (110) twist boundary of Mo (bcc), in which the guest changes", "As at the grain boundaries of Mo (bcc), in which the boundary changes", "As at the Σ3 (110) twist boundary of bcc metals, in which the host changes"], "method": "Plane-wave PAW r²SCAN, at a cutoff of 450 eV, with no spin–orbit coupling, zero-point energy or entropy. The periodic cell has 156 sites and one guest for every 0.84 nm² of the boundary, 9.5 Å from its images. Its size is fixed, and its second boundary, whose atoms are held, is 15.6 Å away. The learned potential PET-MAD proposed forms at the boundary from 27 starts. r²SCAN relaxed 7 of those forms, mostly the likeliest to be lowest. The perfect crystal, in a cell of 128 sites, was searched likewise. The starts had the guest both on sites and in holes, and an atom that it replaces goes to the perfect crystal. The boundary has more symmetry than the whole cell, so some of the forms that were relaxed may be near copies. Only the lowest of any that match is listed. A guest beside a vacancy wasn't tried, and a large one may lie lower there. Relaxations ran to 0.015 eV/Å, looser than the program's default, on 4 k-points with a Gaussian smearing of 0.25 eV. Each energy is a single point on 23 k-points, at a smearing of 0.15 eV, with a search for lower electronic states, extrapolated to no smearing. In those the program solves a few k-points and interpolates to the rest, which isn't its default, and the search's trials take a coarser mesh. The other cells' meshes are about as dense. The other methods are such single points on r²SCAN's lowest structures, scaled to their own volume of Mo: PBEsol (300 eV, lengths × 0.9932) and RPBE (300 eV, lengths × 1.008). Neighbours are an element's atoms up to 1.25 times as far as its nearest. A segregation energy is a form's energy less that of the guest's lowest form in the perfect crystal, so a negative one means that the boundary binds it. Whether the guest would dissolve or precipitate isn't tested.", "known_errors": "In our tests on 14 cases in metals, twice the area moved the lowest segregation energy by 0.04 eV on average (6% of the mean size, and at most 0.20 eV), and the change in the work of separation by 0.05 eV on average (5% of the mean size, and at most 0.39 eV). Harder searches on other potentials found a form over 0.05 eV lower, in the bulk or at the boundary, in none of 40 random cases, and on the faces in 1 of 40.", "lab_check": "This sort missed its lab check, of segregation energies in metals. Differences between guests' enthalpies in one metal were off by 0.43 eV, or 139% of their measured size. The median of three of our higher-energy boundaries stood for a polycrystal. Ours is the lowest site's energy at 0 K, while a measurement is made hot, and averages over many sites.", "clean_boundary": {"method": "r²SCAN", "crystal": "bcc", "sigma": 3, "disorientation_deg": 60.0, "energy_J_m2": 0.673, "excess_volume_A": 0.07, "work_of_separation_J_m2": 5.39, "roomiest_hole_radius_A": 1.93, "roomiest_hole_radius_in_the_bulk_A": 1.76, "repeat_in_coincidence_cells": 1, "found_by": "A search of 2,604 trials on interatomic potentials, ranked by the learned PET-MAD, varied the grains' slide, the boundary's number of atoms and its repeat, at the crystal's composition. r²SCAN relaxed the lowest candidates, and this is the lowest of those that ended soundly, or the simplest that ties with it."}, "in_the_perfect_crystal": [{"form": "in place of Mo", "r²SCAN": {"site_without_the_guest": {"neighbours": "14 Mo at a mean 2.91 Å", "Voronoi_volume_A3": 15.6}, "guest_to_neighbours_A": {"Mo": [2.75, 2.75, 2.75, 2.75, 2.75, 2.75, 2.75, 2.75, 3.14, 3.14, 3.14, 3.14, 3.14, 3.14]}, "guest_Voronoi_volume_A3": 15.9, "largest_move_of_the_host_A": 0.02, "guest_Bader_charge_e": -0.84}}], "at_the_boundary": [{"form": "in place of Mo, 1.2 Å from the plane", "r²SCAN": {"site_without_the_guest": {"neighbours": "13 Mo at a mean 2.89 Å", "Voronoi_volume_A3": 15.8}, "guest_to_neighbours_A": {"Mo": [2.67, 2.68, 2.69, 2.69, 2.73, 2.73, 2.78, 2.8, 3.04, 3.08, 3.12, 3.24, 3.32]}, "guest_Voronoi_volume_A3": 15.8, "largest_move_of_the_host_A": 0.09, "guest_Bader_charge_e": -0.86, "segregation_energy_eV": -0.33}}, {"form": "in place of Mo, 1.2 Å from the plane", "r²SCAN": {"site_without_the_guest": {"neighbours": "13 Mo at a mean 2.89 Å", "Voronoi_volume_A3": 15.8}, "guest_to_neighbours_A": {"Mo": [2.68, 2.68, 2.69, 2.7, 2.72, 2.74, 2.8, 2.82, 3.05, 3.1, 3.12, 3.21, 3.22]}, "guest_Voronoi_volume_A3": 15.8, "largest_move_of_the_host_A": 0.07, "guest_Bader_charge_e": -0.85, "segregation_energy_eV": -0.32}}, {"form": "in place of Mo, 1.1 Å from the plane (the roomiest site)", "r²SCAN": {"site_without_the_guest": {"neighbours": "14 Mo at a mean 2.93 Å", "Voronoi_volume_A3": 16.1}, "guest_to_neighbours_A": {"Mo": [2.72, 2.73, 2.73, 2.74, 2.76, 2.76, 2.77, 2.78, 3.13, 3.14, 3.17, 3.18, 3.2, 3.27]}, "guest_Voronoi_volume_A3": 16.1, "largest_move_of_the_host_A": 0.05, "guest_Bader_charge_e": -0.84, "segregation_energy_eV": -0.07}}, {"form": "in place of Mo, 3.4 Å from the plane (the tightest site)", "r²SCAN": {"site_without_the_guest": {"neighbours": "14 Mo at a mean 2.90 Å", "Voronoi_volume_A3": 15.5}, "guest_to_neighbours_A": {"Mo": [2.71, 2.71, 2.74, 2.74, 2.75, 2.75, 2.75, 2.75, 3.07, 3.07, 3.14, 3.14, 3.16, 3.16]}, "guest_Voronoi_volume_A3": 15.7, "largest_move_of_the_host_A": 0.04, "guest_Bader_charge_e": -0.83, "segregation_energy_eV": 0.06}}], "lowest_form": {"segregation_energy_eV": {"r²SCAN": -0.33, "PBEsol": -0.29, "RPBE": -0.3}, "agreement": "The methods agree on the sign. In r²SCAN, PBEsol and RPBE the boundary binds the guest. They span 0.04 eV, or 12% of the largest."}, "cohesion": {"method": "The cell is parted at the weakest cut that was found for the clean boundary (others may be as weak) by 13 Å of vacuum, with a dipole correction, and relaxed. The change in the work of separation is the guest's energy on the faces less that in its lowest form at the boundary (Rice and Wang's measure), so a positive one strengthens it and a negative one embrittles it. This is ideal brittle parting, with no plasticity, and it matters only as far as the guest gathers there. r²SCAN relaxed 2 of the potential's forms on the faces.", "lab_check": "This sort passed its lab check, of the sign of a guest's effect on cohesion in metals. Most of those measurements are loose, and the size of the change is unchecked.", "with_the_guest_in_its_lowest_form_on_or_just_under_either_face": {"form": "added, 1.9 Å beyond the outermost plane of a face", "r²SCAN": {"guest_to_neighbours_A": {"Mo": [2.49, 2.49, 2.84, 2.85]}, "largest_move_of_the_host_A": 0.1, "guest_Bader_charge_e": -0.7, "change_in_work_function_eV": 0.17, "segregation_energy_eV": -2.69}, "change_in_work_of_separation_eV_per_guest": {"r²SCAN": -2.36, "PBEsol": -2.07, "RPBE": -2.26}, "at_this_coverage": {"r²SCAN": {"J_m2": -0.45, "percent_of_the_clean_work": -8.3}}, "agreement": "The methods agree on the sign. In r²SCAN, PBEsol and RPBE it lowers the work of separation of the boundary. They span 0.29 eV, or 12% of the largest."}, "with_the_guest_left_where_that_cut_finds_it": {"form": "in place of Mo, 0.2 Å beyond the outermost plane of a face", "r²SCAN": {"site_without_the_guest": {"neighbours": "10 Mo at a mean 2.86 Å"}, "guest_to_neighbours_A": {"Mo": [2.73, 2.73, 2.76, 2.76, 2.82, 2.82, 3.18, 3.19, 3.19, 3.19]}, "largest_move_of_the_host_A": 0.04, "guest_Bader_charge_e": -0.85, "change_in_work_function_eV": -0.06, "segregation_energy_eV": -2.28}, "change_in_work_of_separation_eV_per_guest": {"r²SCAN": -1.95, "PBEsol": -1.82, "RPBE": -1.83}, "at_this_coverage": {"r²SCAN": {"J_m2": -0.37, "percent_of_the_clean_work": -6.9}}, "agreement": "The methods agree on the sign. In r²SCAN, PBEsol and RPBE it lowers the work of this parting, which isn't the easiest. They span 0.13 eV, or 7% of the largest."}}, "structure": {"about": "The lowest form at the boundary, relaxed in r²SCAN, in Å, from the guest outwards. The boundary is normal to z.", "cell": [[7.718, 5.457, 0.0], [-7.718, 5.457, 0.0], [-1.294, -1.03, 29.101]], "atoms": "As 0.00 0.00 0.00; Mo -1.25 0.93 -2.17; Mo -2.53 -0.89 0.06; Mo 1.30 -0.11 2.36; Mo 1.36 -0.91 -2.14; Mo 0.05 -2.73 0.08; Mo 0.03 2.73 0.06; Mo 2.63 0.89 0.14; Mo -1.26 0.85 2.35; Mo -1.23 -1.81 -2.12; Mo 1.34 1.82 -2.10; Mo -2.51 1.85 0.07; Mo 2.65 -1.85 0.13; Mo -1.27 -1.91 2.39; Mo 1.34 2.65 2.45; Mo 1.33 -2.84 2.44; Mo 0.05 0.00 -4.36; Mo -3.82 0.00 -2.12; Mo -2.51 -3.61 0.07; Mo -1.23 3.65 -2.13; Mo 1.34 -3.64 -2.12; Mo 3.92 0.00 -2.12; Mo -1.25 3.58 2.37; Mo -3.83 -0.98 2.43; Mo 3.88 -0.98 2.44; Mo 0.04 -0.98 4.61; Mo -3.83 1.75 2.43; Mo 3.87 1.73 2.42; Mo 0.03 1.74 4.61; Mo -2.53 -0.91 -4.36; Mo 0.05 -2.73 -4.35; Mo 0.05 2.73 -4.36; Mo -3.81 2.73 -2.13; Mo 2.63 0.91 -4.35; Mo -5.10 0.89 0.15; Mo 1.34 4.56 -2.12; Mo 3.91 2.73 -2.13; Mo -2.53 -0.07 4.62; Mo 5.21 -0.88 0.08; Mo -1.25 -4.62 2.37; Mo -2.53 1.83 -4.36; Mo 2.60 0.83 4.62; Mo 2.63 -1.82 -4.35; Mo -5.11 -1.83 0.14; Mo 2.60 -1.89 4.62; Mo -2.53 2.64 4.62; Mo 0.03 -3.72 4.64; Mo -2.53 -2.80 4.61; Mo 2.62 3.63 -4.33; Mo 0.03 4.48 4.63; Mo -5.10 0.91 -4.35; Mo -1.24 0.91 -6.58; Mo 1.34 -0.91 -6.58; Mo 5.19 -0.90 -4.35; Mo -6.38 -0.10 2.44; Mo 6.48 0.91 -2.13; Mo -1.24 -1.82 -6.58; Mo 5.18 -0.08 4.63; Mo -5.11 0.83 4.64; Mo 1.34 1.82 -6.58; Mo 1.32 -0.08 6.84; Mo 0.05 5.46 -4.35; Mo -1.25 0.84 6.84; Mo 5.20 1.84 -4.34; Mo -5.10 -1.89 4.64; Mo -1.25 -1.89 6.84; Mo 1.32 2.65 6.84; Mo 1.32 -2.80 6.85; Mo -3.81 0.00 -6.57; Mo -1.24 3.64 -6.58; Mo 1.34 -3.64 -6.58; Mo 3.91 0.00 -6.57; Mo -7.68 -0.01 0.08; Mo -1.25 3.57 6.84; Mo -3.82 -0.98 6.85; Mo 3.90 -0.98 6.84; Mo -3.82 1.75 6.85; Mo 3.90 1.75 6.85; Mo -3.81 2.73 -6.59; Mo 1.34 4.55 -6.58; Mo 3.91 2.73 -6.58; Mo -1.25 -4.62 6.84; Mo 0.05 0.00 -8.81; Mo 0.04 -0.98 9.08; Mo -2.52 -0.91 -8.81; Mo 0.05 2.73 -8.81; Mo 0.05 -2.73 -8.81; Mo 0.03 1.74 9.08; Mo 2.62 0.91 -8.82; Mo 6.48 0.91 -6.58; Mo -2.53 1.82 -8.81; Mo -6.40 -0.08 6.85; Mo 2.62 -1.82 -8.81; Mo -2.53 -0.07 9.08; Mo 2.61 0.84 9.07; Mo 2.61 -1.88 9.08; Mo -2.53 2.66 9.08; Mo 0.03 -3.71 9.08; Mo -2.53 -2.80 9.09; Mo 2.62 3.64 -8.81; Mo 0.04 4.47 9.08; Mo -5.10 0.91 -8.82; Mo 5.19 -0.90 -8.82; Mo 0.05 5.45 -8.81; Mo 5.19 1.82 -8.81; Mo -5.11 0.84 9.08; Mo 5.18 -0.07 9.08; Mo -5.11 -1.89 9.08; Mo -1.24 0.91 -11.03; Mo 1.34 -0.91 -11.04; Mo -1.24 -1.82 -11.03; Mo 1.34 1.82 -11.04; Mo 1.32 -0.07 11.29; Mo -1.25 0.84 11.30; Mo -1.25 -1.89 11.30; Mo 1.32 2.66 11.29; Mo -1.24 3.63 -11.03; Mo -3.81 0.00 -11.04; Mo 1.34 -3.64 -11.04; Mo 1.32 -2.80 11.29; Mo 3.91 0.00 -11.04; Mo -1.25 3.57 11.30; Mo -3.82 -0.98 11.30; Mo 3.90 -0.98 11.30; Mo -3.81 2.72 -11.04; Mo 1.34 4.55 -11.04; Mo 3.91 2.72 -11.04; Mo -3.82 1.75 11.30; Mo 3.90 1.75 11.30; Mo -1.25 -4.61 11.30; Mo 6.48 0.91 -11.03; Mo -6.39 -0.07 11.29; Mo 0.04 -0.02 -13.24; Mo -2.52 -0.90 -13.24; Mo 0.04 2.71 -13.24; Mo 0.04 -2.75 -13.24; Mo 0.05 -0.98 13.50; Mo 2.62 0.92 -13.31; Mo -2.52 1.83 -13.24; Mo 0.05 1.75 13.50; Mo 2.62 -1.81 -13.31; Mo 2.61 0.86 13.49; Mo -2.53 -0.08 13.56; Mo 2.61 -1.87 13.49; Mo 0.05 -3.71 13.50; Mo 2.62 3.65 -13.31; Mo -2.53 2.65 13.56; Mo -2.53 -2.81 13.56; Mo 0.05 4.48 13.50; Mo 5.20 -0.90 -13.24; Mo -5.10 0.92 -13.31; Mo 0.04 5.44 -13.24; Mo 5.20 1.83 -13.24; Mo -5.11 0.86 13.49; Mo 5.19 -0.08 13.56; Mo -5.11 -1.87 13.49"}, "run_times": ["relaxations with the learned potential PET-MAD, which propose the guest's sites, 3 runs (128 to 156 atoms): 44 to 120 s each on 16 vCPUs (AMD EPYC, Intel Xeon).", "r²SCAN relaxation, 13 runs (128 to 156 atoms): 177 to 2,028 s each on 8 vCPUs (AMD EPYC, AMD EPYC 9755, Intel Xeon).", "r²SCAN single point, with a search for lower electronic states, in the DFT code, 10 runs (128 to 156 atoms): 340 to 2,183 s each on 16 vCPUs (AMD EPYC, AMD EPYC 9755, Intel Xeon, Intel Xeon 6975P-C).", "PBEsol stresses of the perfect crystal, for its lattice, in the DFT code (1 atoms): 5 s on 16 vCPUs (AMD EPYC).", "PBEsol single point, with a search for lower electronic states, in the DFT code, 2 runs (128 atoms): 144 to 219 s each on 16 vCPUs (AMD EPYC).", "RPBE stresses of the perfect crystal, for its lattice, in the DFT code (1 atoms): 4 s on 16 vCPUs (AMD EPYC).", "RPBE single point, with a search for lower electronic states, in the DFT code, 2 runs (128 atoms): 100 to 532 s each on 16 vCPUs (AMD EPYC, Intel Xeon).", "PBEsol single point, with a search for lower electronic states, in the DFT code, 3 runs (156 to 157 atoms): 25 to 32 s each on one H100.", "PBEsol single point, with a search for lower electronic states, in the DFT code, 2 runs (156 atoms): 25 to 29 s each on one H200.", "RPBE single point, with a search for lower electronic states, in the DFT code, 3 runs (156 to 157 atoms): 29 to 40 s each on one H100.", "RPBE single point, with a search for lower electronic states, in the DFT code, 2 runs (156 atoms): 22 to 30 s each on one H200.", "r²SCAN relaxation (156 atoms): 14 s on one H200.", "r²SCAN relaxation, 2 runs (156 to 157 atoms): 18 to 21 s each on one H100.", "r²SCAN relaxation (156 atoms): 339 s on 16 vCPUs (AMD EPYC).", "r²SCAN single point, with a search for lower electronic states, in the DFT code (156 atoms): 82 s on one H200.", "r²SCAN single point, with a search for lower electronic states, in the DFT code, 2 runs (156 to 157 atoms): 94 to 96 s each on one H100."]}